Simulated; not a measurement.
{"series": "Adsorption of aniline on wurtzite ZnO(10-10)", "what_changes": "how the surface is ended", "about": "These values are gathered from the members' own records, and the series may have further members that aren't given here. A pair of members is compared in the methods that have both. The methods disagree on it if two put it in opposite orders, each by more than any stated margin, and it's otherwise too close to tell if one is within that margin. Signs are counted likewise. A percentage is null where the mean size is within the margin. Agreement between methods doesn't show that they're right.", "quantities": [{"quantity": "adsorption energy, in eV", "methods_and_checks": ["Plane-wave PAW DFT, with one adsorbate in a periodic slab's cell. A learned potential proposed the poses, r²SCAN+rVV10 relaxed the best, and the other functionals took its lowest structure, which they relaxed again on metals and left as it was elsewhere, so another form may be lower in them. Each value is for the lowest structure found in which the adsorbate stays whole, counted from the clean slab and the free adsorbate, and is negative for binding. A member that reacted in every start, or in effect in its lowest structure, is missing. Reactions weren't searched for and no barrier was calculated, so a member with no remark on a lower product may be only metastable too. Members can also differ in their cell, as each one's coverage shows, and unlike surfaces in their slab's thickness and in how fully they're ended."], "members": [{"member": "bare wurtzite ZnO(10-10)", "note": "0.7 per nm²; N bonded to the surface's Zn at 2.12 Å, hydrogen-bonded", "r²SCAN+rVV10": -1.91, "rev-vdW-DF2": -1.66, "RPBE-D3": -1.78, "HSE06-D3": -1.87, "ωB97M-V": -1.92}, {"member": "fluorinated wurtzite ZnO(10-10), with 11.9 F per nm²", "note": "0.7 per nm²; N bonded to the surface's Zn at 2.03 Å, hydrogen-bonded, with 1 Zn–O bond of the slab opened; counted from a metastable form of the clean slab; its class is unchecked against measurements", "r²SCAN+rVV10": -1.33, "rev-vdW-DF2": -1.24, "RPBE-D3": -1.25, "HSE06-D3": -1.32, "ωB97M-V": -1.38}, {"member": "hydroxylated wurtzite ZnO(10-10), with 3.0 terminal OH, 3.0 bridging OH and 3.0 H₂O per nm²", "note": "0.7 per nm²; hydrogen-bonded; its class is unchecked against measurements", "r²SCAN+rVV10": -0.87, "rev-vdW-DF2": -0.76, "RPBE-D3": -0.79, "HSE06-D3": -0.9, "ωB97M-V": -0.79}], "agreement": {"margin": 0.05, "all methods": {"on_each_member's_sign": {"agree": 3, "disagree": 0}, "on_each_pair's_order": {"agree": 3, "disagree": 0}}, "rev-vdW-DF2 against r²SCAN+rVV10": {"on_each_member's_sign": {"agree": 3, "disagree": 0}, "on_each_pair's_order": {"agree": 3, "disagree": 0}, "mean_difference": 0.15, "mean_absolute_difference_as_percent_of_the_mean_size": 10.9, "mean_absolute_difference_in_changes_between_members_as_percent_of_their_mean_size": 15.4}, "RPBE-D3 against r²SCAN+rVV10": {"on_each_member's_sign": {"agree": 3, "disagree": 0}, "on_each_pair's_order": {"agree": 3, "disagree": 0}, "mean_difference": 0.0967, "mean_absolute_difference_as_percent_of_the_mean_size": 7.1, "mean_absolute_difference_in_changes_between_members_as_percent_of_their_mean_size": 4.8}, "HSE06-D3 against r²SCAN+rVV10": {"on_each_member's_sign": {"agree": 3, "disagree": 0}, "on_each_pair's_order": {"agree": 3, "disagree": 0}, "mean_difference": 0.00667, "mean_absolute_difference_as_percent_of_the_mean_size": 1.9, "mean_absolute_difference_in_changes_between_members_as_percent_of_their_mean_size": 6.7}, "ωB97M-V against r²SCAN+rVV10": {"on_each_member's_sign": {"agree": 3, "disagree": 0}, "on_each_pair's_order": {"agree": 3, "disagree": 0}, "mean_difference": 0.00667, "mean_absolute_difference_as_percent_of_the_mean_size": 3.4, "mean_absolute_difference_in_changes_between_members_as_percent_of_their_mean_size": 12.5}}}]}